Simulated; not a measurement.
{"formula": "La3(BO3)S3", "space_group": "P-1", "property": "Bader charges", "method": {"name": "r²SCAN, with Bader's analysis of the density", "program": "our DFT code", "known_error": "In our tests on over 100 crystals, our DFT code's and VASP's mean charges of an element differed by 0.01 e in the median, and by about 0.3 e at most, in perchlorates, where our DFT code's match a calculation with all the electrons."}, "notes": ["Sites are numbered by element in the order of the structure's list, and are given only where an element's atoms differ by 0.05 e or more.", "A Bader charge is not an oxidation state: in a salt it's usually smaller, and in an alloy it also counts how the atoms share the space.", "Our own script averages the atoms' charges, and gives any maximum of the density on a bond between two like atoms of a non-metal or metalloid to those atoms.", "The remaining notes are on the crystal's structure and ground state.", "The gap in r²SCAN is typically 20 to 30% too narrow, by our tests."], "values": {"mean_charges_e": {"La": 2.05, "B": 2.4, "O": -1.55, "S": -1.29}, "charges_of_unlike_sites_e": {"La1": 2.12, "La2": 2.05, "La3": 1.96, "S1": -1.27, "S2": -1.33, "S3": -1.29}, "mean_basin_volumes_Å3": {"La": 19.9, "B": 1.6, "O": 14.7, "S": 28.9}}, "structure": {"cell": {"a": 4.195, "b": 7.921, "c": 11.562, "alpha": 90.95, "beta": 91.5, "gamma": 90.68}, "sites": [["La", "2i", 0.2257, 0.2451, 0.0062], ["La", "2i", 0.2286, 0.6304, 0.6747], ["La", "2i", 0.268, 0.1387, 0.6471], ["B", "2i", 0.3913, 0.5578, 0.1508], ["O", "2i", 0.2653, 0.6209, 0.0496], ["O", "2i", 0.2832, 0.4056, 0.1918], ["O", "2i", 0.3349, 0.3671, 0.8019], ["S", "2i", 0.2323, 0.6289, 0.4161], ["S", "2i", 0.254, 0.9378, 0.8621], ["S", "2i", 0.2528, 0.1154, 0.3939]], "relaxed_in": "r²SCAN", "starting_structure": "a guess, made by putting other elements into another crystal's structure, and relaxing or resizing it with learned potentials"}, "ground_state": {"method": "r²SCAN", "program": "our DFT code", "energy_above_hull_meV_per_atom": 0, "magnetic_order": "none"}, "run_times": {"this_property": ["Our DFT code, r²SCAN single point with Bader charges (20 atoms, 108 k-points): 19 s on 16 vCPUs (AMD EPYC)."]}}